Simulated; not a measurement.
{"series": "Wet etching by HF₂⁻, with 4 further water molecules: MH–H with two M′H₃ groups", "what_changes": "the elements M and M′", "about": "These values are gathered from the members' own records, and the series may have further members that aren't given here. A pair of members is compared in the methods that have both. The methods disagree on it if two put it in opposite orders, each by more than any stated margin, and it's otherwise too close to tell if one is within that margin. Signs are counted likewise. A percentage is null where the mean size is within the margin. Agreement between methods doesn't show that they're right.", "quantities": [{"quantity": "the free-energy barrier at 25 °C, in kJ/mol, as the largest rise from the separate reactants, their complex or an intermediate", "methods_and_checks": ["Each cluster is a free molecule, whose name gives the bond that breaks after a dash, or as atoms 1 and 2 of its SMILES, and one step's rate isn't a film's etch rate. The functionals' values are def2-TZVPD single points by PySCF 2.15.1, in SMD water unless another continuum is named, on B3LYP-D4's structures, which a learned potential proposed, and with B3LYP-D4's vibrations. Any CCSD(T) is Psi4 1.11's DLPNO, with MP2's correction to the basis limit and ωB97M-V's solvation. The separate reactants are the cluster alone, and the etchant with its waters, each at 1 mol/L but for water, which is pure. Every method's barrier is along the path whose top is the lowest found by ωB97M-V, though it may start from a minimum beside that path, and every method's highest free energy is on that same path, which needn't be the lowest by the other methods. These calculations missed their check against measurements. ωB97M-V's barriers are 13 kJ/mol (17%) off on average for molecules in water, and order 49 of 53 clearly different pairs rightly, but its differences are about as far off as the measured ones are large. Against films' etch rates it's 27 kJ/mol (30%) off for Si, Ge and their compounds, and 44 (54%) too low for metals' oxides. It orders only 24 of 35 clear pairs of films rightly, and wrongly makes nitride faster than silica in dilute HF, and Ge slower than Si in H₂O₂."], "members": [{"member": "SiH(SiH₃)₂–H", "note": "Associative.", "ωB97M-V": 87.2, "PBE0-D3(BJ)": 83.7, "r²SCAN-D4": 76.1, "LC-ωPBE-D3(BJ)": 92.5, "CCSD(T)": 103.7, "ωB97M-V in C-PCM": 83.5}, {"member": "GeH(GeH₃)₂–H", "note": "Direct.", "ωB97M-V": 141.1, "PBE0-D3(BJ)": 140.0, "r²SCAN-D4": 127.4, "LC-ωPBE-D3(BJ)": 146.5, "ωB97M-V in C-PCM": 146.6}], "agreement": {"margin": 4.0, "all methods": {"on_each_member's_sign": {"agree": 2, "disagree": 0}, "on_each_pair's_order": {"agree": 1, "disagree": 0}}, "PBE0-D3(BJ) against ωB97M-V": {"on_each_member's_sign": {"agree": 2, "disagree": 0}, "on_each_pair's_order": {"agree": 1, "disagree": 0}, "mean_difference": -2.3, "mean_absolute_difference_as_percent_of_the_mean_size": 2.0, "mean_absolute_difference_in_changes_between_members_as_percent_of_their_mean_size": 4.5}, "r²SCAN-D4 against ωB97M-V": {"on_each_member's_sign": {"agree": 2, "disagree": 0}, "on_each_pair's_order": {"agree": 1, "disagree": 0}, "mean_difference": -12.4, "mean_absolute_difference_as_percent_of_the_mean_size": 10.9, "mean_absolute_difference_in_changes_between_members_as_percent_of_their_mean_size": 4.8}, "LC-ωPBE-D3(BJ) against ωB97M-V": {"on_each_member's_sign": {"agree": 2, "disagree": 0}, "on_each_pair's_order": {"agree": 1, "disagree": 0}, "mean_difference": 5.35, "mean_absolute_difference_as_percent_of_the_mean_size": 4.7, "mean_absolute_difference_in_changes_between_members_as_percent_of_their_mean_size": 0.2}, "ωB97M-V in C-PCM against ωB97M-V": {"on_each_member's_sign": {"agree": 2, "disagree": 0}, "on_each_pair's_order": {"agree": 1, "disagree": 0}, "mean_difference": 0.9, "mean_absolute_difference_as_percent_of_the_mean_size": 4.0, "mean_absolute_difference_in_changes_between_members_as_percent_of_their_mean_size": 17.1}}}, {"quantity": "the path's highest free energy above the separate reactants at 25 °C, in kJ/mol", "methods_and_checks": ["Each cluster is a free molecule, whose name gives the bond that breaks after a dash, or as atoms 1 and 2 of its SMILES, and one step's rate isn't a film's etch rate. The functionals' values are def2-TZVPD single points by PySCF 2.15.1, in SMD water unless another continuum is named, on B3LYP-D4's structures, which a learned potential proposed, and with B3LYP-D4's vibrations. Any CCSD(T) is Psi4 1.11's DLPNO, with MP2's correction to the basis limit and ωB97M-V's solvation. The separate reactants are the cluster alone, and the etchant with its waters, each at 1 mol/L but for water, which is pure. Every method's barrier is along the path whose top is the lowest found by ωB97M-V, though it may start from a minimum beside that path, and every method's highest free energy is on that same path, which needn't be the lowest by the other methods. These calculations missed their check against measurements. ωB97M-V's barriers are 13 kJ/mol (17%) off on average for molecules in water, and order 49 of 53 clearly different pairs rightly, but its differences are about as far off as the measured ones are large. Against films' etch rates it's 27 kJ/mol (30%) off for Si, Ge and their compounds, and 44 (54%) too low for metals' oxides. It orders only 24 of 35 clear pairs of films rightly, and wrongly makes nitride faster than silica in dilute HF, and Ge slower than Si in H₂O₂."], "members": [{"member": "SiH(SiH₃)₂–H", "ωB97M-V": 87.2, "PBE0-D3(BJ)": 83.7, "r²SCAN-D4": 76.1, "LC-ωPBE-D3(BJ)": 92.5, "CCSD(T)": 103.7, "ωB97M-V in C-PCM": 83.5}, {"member": "GeH(GeH₃)₂–H", "ωB97M-V": 141.1, "PBE0-D3(BJ)": 140.0, "r²SCAN-D4": 127.4, "LC-ωPBE-D3(BJ)": 146.5, "ωB97M-V in C-PCM": 146.6}], "agreement": {"margin": 4.0, "all methods": {"on_each_member's_sign": {"agree": 2, "disagree": 0}, "on_each_pair's_order": {"agree": 1, "disagree": 0}}, "PBE0-D3(BJ) against ωB97M-V": {"on_each_member's_sign": {"agree": 2, "disagree": 0}, "on_each_pair's_order": {"agree": 1, "disagree": 0}, "mean_difference": -2.3, "mean_absolute_difference_as_percent_of_the_mean_size": 2.0, "mean_absolute_difference_in_changes_between_members_as_percent_of_their_mean_size": 4.5}, "r²SCAN-D4 against ωB97M-V": {"on_each_member's_sign": {"agree": 2, "disagree": 0}, "on_each_pair's_order": {"agree": 1, "disagree": 0}, "mean_difference": -12.4, "mean_absolute_difference_as_percent_of_the_mean_size": 10.9, "mean_absolute_difference_in_changes_between_members_as_percent_of_their_mean_size": 4.8}, "LC-ωPBE-D3(BJ) against ωB97M-V": {"on_each_member's_sign": {"agree": 2, "disagree": 0}, "on_each_pair's_order": {"agree": 1, "disagree": 0}, "mean_difference": 5.35, "mean_absolute_difference_as_percent_of_the_mean_size": 4.7, "mean_absolute_difference_in_changes_between_members_as_percent_of_their_mean_size": 0.2}, "ωB97M-V in C-PCM against ωB97M-V": {"on_each_member's_sign": {"agree": 2, "disagree": 0}, "on_each_pair's_order": {"agree": 1, "disagree": 0}, "mean_difference": 0.9, "mean_absolute_difference_as_percent_of_the_mean_size": 4.0, "mean_absolute_difference_in_changes_between_members_as_percent_of_their_mean_size": 17.1}}}]}